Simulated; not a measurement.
{"formula": "Nb3TeAt7", "space_group": "P3m1", "property": "orbital make-up of the electronic states", "method": {"name": "r²SCAN+rVV10, with Löwdin's projections of the states", "program": "our DFT code", "known_error": "In our tests on 61 crystals, our DFT code and VASP agreed within 0.05 eV on a centre and 1 point on a share nine times in ten, but another choice of orbitals often changes a share by 10 to 60% of itself, and typically moves a centre by 0.1 eV, or by 0.3 for an early metal's d and 0.7 for a metal's p."}, "notes": ["Our DFT code projects the states on free atoms' orbitals, made orthogonal by Löwdin's method, and our own script averages over energy, so counts and shares are approximate.", "A shell's centre is the mean energy of the middle 80% of its filled states, over all its element's atoms, and its marks are the means around their 10% and 90% points. Its count includes its share of the bonds, so a formally empty shell has one too.", "Energies are from the valence-band top, and states are counted down to −17 eV. A shell may have gaps between its marks, so its centre is a mean and needn't be a level. Weight in a distant band can pull a mark far out, and the centre too.", "The shares of the highest filled and the lowest empty state are means over any states that are degenerate with them. Those within 0.3 eV can differ, since a flatter band nearby can outweigh that state.", "The rest of the states lies in shells that aren't named, such as most elements' outer s, or in no orbital, as between the atoms. Most metals' empty p shells aren't projected on, so their neighbours' counts and shares take in part of that weight.", "These states are calculated without spin–orbit coupling, which would split At 6p and Te 5p, and could mix or swap the make-up of the band edges.", "The remaining notes are on the crystal's structure and ground state.", "Nearly all the compounds of At from which the hull is built are copies of like elements' compounds, so a missing competing phase is likelier than usual.", "Spin–orbit coupling, left out unless a result names it, is strong in At. In our r²SCAN tests it raised four astatides' formation energies by 0.2 eV per At atom, lowered KAtF₄'s by as much, and narrowed the astatides' gaps by up to 0.9 eV.", "With spin–orbit coupling a gap in r²SCAN+rVV10 is usually too narrow, so it needn't be nearer the real one than the gap without."], "caution": "The crystal's structure or ground state is in some doubt; see the notes after the results.", "structure": {"cell": {"a": 7.861, "c": 7.071}, "sites": [["Nb", "3d", 0.1291, 0.8709, 0], ["Te", "1a", 0, 0, 0.2921], ["At", "1b", "1/3", "2/3", 0.7848], ["At", "3d", 0.502, 0.498, 0.2274], ["At", "3d", 0.8301, 0.1699, 0.7294]], "relaxed_in": "r²SCAN+rVV10", "starting_structure": "a guess, made by putting other elements into another crystal's structure, with its cell estimated from like compounds, by learned potentials and a fit to DFT's volumes"}, "values": {"filled_shells": {"Nb 4d": {"electrons_per_atom": 4.2, "centre_eV": -1.94, "lower_mark_eV": -5.4, "upper_mark_eV": -0.2}, "Te 5s": {"electrons_per_atom": 1.8, "centre_eV": -11.02, "lower_mark_eV": -11.0, "upper_mark_eV": -7.4}, "Te 5p": {"electrons_per_atom": 4.1, "centre_eV": -2.63, "lower_mark_eV": -4.4, "upper_mark_eV": -1.0}, "At 6p": {"electrons_per_atom": 5.1, "centre_eV": -2.79, "lower_mark_eV": -4.6, "upper_mark_eV": -1.0}}, "shares_within_0.3_eV_of_the_valence_band_top_percent": {"Nb 4d": 72, "At 6p": 21, "Te 5p": 4, "the rest": 3}, "shares_within_0.3_eV_of_the_conduction_band_bottom_percent": {"Nb 4d": 70, "At 6p": 26, "Te 5p": 1, "the rest": 3}, "shares_of_the_highest_filled_state_percent": {"Nb 4d": 55, "At 6p": 39, "Te 5p": 3, "the rest": 3}, "shares_of_the_lowest_empty_state_percent": {"Nb 4d": 77, "At 6p": 19, "Te 5p": 1, "the rest": 4}}, "ground_state": {"method": "r²SCAN+rVV10", "program": "our DFT code", "energy_above_hull_meV_per_atom": 0, "magnetic_order": "none"}, "notes_on_the_results": {"notes": ["The remaining notes are on the crystal's structure and ground state.", "In r²SCAN+rVV10, a gap as narrow as this crystal's is often half the real one, or less.", "Spin–orbit coupling takes the ground state's density of states at the Fermi level from 0.00 to 0.07 per eV per atom."]}, "run_times": {"this_property": ["Our DFT code, r²SCAN+rVV10 single point with density of states (11 atoms, 100 k-points, 8×8×8 k-mesh for the density of states): 77 s on 16 vCPUs (Intel Xeon)."]}}